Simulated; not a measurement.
{"reaction": "Mo(CO)5 + HBr → MoHBr(CO)5", "what": "Oxidative addition in the gas: the metal inserts into the Br–H bond of HBr.", "about": "One reaction of two uncharged molecules in the gas. The first is a precursor for atomic layer or chemical vapour deposition, a fragment of one or the product of its earlier exchanges, and the other a co-reactant, etchant, by-product or radical that it may meet. Such reactions run where doses overlap, and are only analogues of those on a surface. The reaction was listed by rule, so the same pair may react faster in another way, and its molecules may never have been made. Each is taken as a monomer, though some, such as BH3 and many of Al's, dimerise. Formulas show which atoms are joined, and no multiple bonds.", "method": {"program": "PySCF 2.15.1, in Gaussian basis sets with density fitting. Elements beyond Kr have scalar-relativistic core potentials, and lighter ones no relativity.", "search": "The learned potential OrbMol-v2 searched each molecule's shapes, conformers and spins. It sought the path from random guesses with the bonds half made, and by drawing the free molecules together, and followed each saddle down on both sides. Isomers of one complex are taken to interconvert freely.", "structures": "The lowest few forms of each molecule and the lowest path's saddles were relaxed in ωB97X-D3(BJ), in def2-TZVP with def2-SVP on C and H. So were that path's intermediates, and the reactants' complex and the deepest one where the potential binds them by over 34 kJ/mol, in one whole spin. That functional also gave the harmonic vibrations (by finite differences), the dipoles, the Mayer bond orders and the Hirshfeld charges, whose free atoms are spherical, spin-restricted Hartree–Fock ones. A structure that is marked as repeated is ωB97X-V's instead, as are its vibrations.", "energies": "Single points on those structures in def2-TZVPD, with no counterpoise correction. ωB97M-V is the main method, and each molecule has the spin that is lowest in it. Open shells are unrestricted, and so is a singlet saddle, pair's complex or molecule with a partly filled d shell, where ωB97X-D3(BJ) finds that lower. Those states were tested for stability only in that functional, from which the others start. The d⁰ molecules of Cr, Ru and Os were tested too, unless a doubt says otherwise, but are taken as open shells only where all four functionals prefer that by 8 kJ/mol or more, since exact exchange favours it. Other singlet molecules are restricted and untested. r²SCAN has no exact exchange, and usually puts barriers too low. Spin–orbit coupling is left out, but for the levels of free O, OH and halogen atoms, which are from separate first-order PBE0 runs in our DFT code.", "CCSD(T)": "On restricted Hartree–Fock orbitals with a frozen core, in def2-TZVPP, plus MP2's change on going to def2-QZVPP. It isn't extrapolated to a complete basis. Transition metals' outer s and p shells, and the d shells of Ga to Br and In to I, are correlated in these valence bases with no counterpoise correction, which overbinds their saddles and complexes (by up to 26 kJ/mol, or 39%, in a few tests in MP2).", "thermal_terms": "Ideal gases at 1 bar, of rigid rotors with unscaled harmonic vibrations, each in one conformer. The entropy of modes under about 100 cm⁻¹ is damped by Grimme's formula. All the methods share these terms.", "rates": "Transition-state theory from the free reactants over each saddle, with Eckart's tunnelling. That is in series with their meeting, as hard spheres 5 Å across, and with the products' parting, by detailed balance with such a meeting (or for a single product, with its falling apart at kT/h). They're forward rates, in the limit of high pressure, with any complex in a steady state. An error of 10 kJ/mol changes one eightfold at 300 °C. The shared entropies' error can be tenfold too, and isn't in the spread."}, "known_errors": ["Against measurements on small molecules, ωB97M-V missed three of our five marks. Its reaction enthalpies are off by 7 kJ/mol on average (8%) in 27 cases with no transition metal, which passed, and by 20 (24%) in 14 with one, which missed. Its 16 rates of abstraction are off threefold on average, which passed. Its 12 other rates are off twentyfold, and their changes between like cases by 106%, which missed. The worst are its only two of transition metals: Ti(NMe2)4 with NH3 is ten million times too slow, for no known reason, and Fe(CO)4 with H2, which changes spin, 20,000 times too fast. Its 20 activation energies are off by 7 kJ/mol (42%), which missed. In that order CCSD(T), which lacks that Ti case, is off by 6%, 16%, elevenfold, eightfold and 21%. Four more cases have no calculated rate. Nearly all the rates are of silanes and germanes, and none is of Mo, W, Ru, Rh or Ir, nor of an exchange between centres, a silylation, an addition to an oxo or a transfer of O.", "In 47 random cases with a rate, most of them small, a separate search from other random starts gave one over ten times higher in 1 (2%), by 300,000 times, and over ten times lower in 2.", "DFT refines only the potential's lowest saddle for a stage, unless that fails. "], "molecules": {"Mo(CO)5": {"spin": "singlet", "charges_e": ["Mo +0.27"], "dipole_D": 2.78, "symmetry_number": 4}, "HBr": {"spin": "singlet", "reacting_bonds": ["Br–H 1.42 Å, order 0.99"], "charges_e": ["Br -0.10"], "dipole_D": 0.95, "symmetry_number": 1}, "MoHBr(CO)5": {"spin": "singlet", "reacting_bonds": ["Mo–Br 2.60 Å, order 0.95", "Mo–H 1.70 Å, order 0.70"], "charges_e": ["Mo +0.24"], "dipole_D": 2.98, "symmetry_number": 1}}, "the_parted_bond_in_the_product": "Br–H 4.11 Å, order 0.00", "reaction_enthalpy_at_298_K_kJ_mol": {"ωB97M-V": -104.1, "PW6B95-D3(BJ)": -80.6, "PBE0-D3(BJ)": -82.4, "r²SCAN-D4": -78.2, "CCSD(T)": -100.0, "range": "25.9 kJ/mol, 29% of their mean size", "signs": "agree"}, "of_which_zero_point_kJ_mol": 5.7, "reaction_entropy_at_298_K_J_mol_K": -135.6, "ωB97M-V_reaction_free_energy_at_1_bar_kJ_mol": {"100 °C": -53.0, "200 °C": -39.0, "300 °C": -25.0, "400 °C": -11.1}, "paths": [{"whole_spin": "singlet", "tries": 192, "path": "The lowest found. A lower one may exist.", "stages": [{"no_barrier": "On the potential the free reactants can fall together into an intermediate with both the old and the new bonds with no barrier. ωB97X-D3(BJ) single points at 21 places on that approach, from +4 to -37 kJ/mol over those molecules in their lowest spins, show none over 4 kJ/mol, though one between two of them wouldn't show, and that functional and basis tend to bind more than ωB97M-V does."}, {"saddle_between": "an intermediate with both the old and the new bonds and the product, by descents in DFT", "imaginary_mode_cm-1": "639i", "enthalpy_over_the_free_reactants_at_298_K_kJ_mol": {"ωB97M-V": -40.6, "PW6B95-D3(BJ)": -34.3, "PBE0-D3(BJ)": -39.4, "r²SCAN-D4": -40.7, "CCSD(T)": -48.0, "range": "13.7 kJ/mol, 34% of their mean size", "signs": "agree"}, "of_which_zero_point_kJ_mol": -0.9, "entropy_at_298_K_J_mol_K": -135.6, "parting": ["Br–H 1.80 Å, order 0.36"], "forming": ["Mo–Br 2.68 Å, order 0.67", "Mo–H 1.77 Å, order 0.47"], "charge_on_the_first_reactants_atoms_e": 0.14, "structure_Å": "Mo 0.00 0.00 0.00; C -1.67 -0.94 -0.64; O -2.61 -1.49 -0.99; C 0.33 -1.72 0.99; O 0.50 -2.71 1.54; C -0.57 1.72 -1.13; O -0.87 2.63 -1.72; C 1.10 -0.70 -1.60; O 1.71 -1.10 -2.47; C -0.95 0.76 1.67; O -1.47 1.17 2.59; Br 2.14 1.44 0.71; H 1.45 -0.20 0.99"}], "lowest_complexes_found": [{"what": "the reactants' complex", "enthalpy_over_the_free_reactants_at_298_K_kJ_mol": {"ωB97M-V": -59.4, "PW6B95-D3(BJ)": -58.8, "PBE0-D3(BJ)": -61.6, "r²SCAN-D4": -58.4, "range": "3.2 kJ/mol, 5% of their mean size", "signs": "agree"}, "entropy_at_298_K_J_mol_K": -114.8, "parting": ["Br–H 1.43 Å, order 0.95"], "forming": ["Mo–Br 2.72 Å, order 0.39", "Mo–H 3.36 Å, order 0.00"], "charge_on_the_first_reactants_atoms_e": -0.2}]}], "rates": {"°C": [100, 200, 300, 400], "log10_rate_constant_cm3_per_molecule_and_s": {"ωB97M-V": [-9.6, -9.6, -9.8, -10.1], "PW6B95-D3(BJ)": [-9.6, -9.9, -10.3, -10.6], "PBE0-D3(BJ)": [-9.6, -9.6, -9.9, -10.2], "r²SCAN-D4": [-9.6, -9.6, -9.8, -10.1], "CCSD(T)": [-9.5, -9.5, -9.6, -9.8], "range": [0.1, 0.4, 0.7, 0.8]}, "ωB97M-V_log10_chance_per_collision": [0.0, -0.1, -0.4, -0.7], "ωB97M-V_limited_at_300_°C_by": "a saddle", "ωB97M-V_tunnelling_factor_at_the_highest_saddle": [1.0, 1.0, 1.0, 1.0]}, "doubts": ["A single product has to lose its energy in collisions, so at a reactor's low pressure the rate can be far lower, or the product may fall apart in another way.", "Some of these results are doubtful; see the notes after them."], "notes_on_the_results": {"doubts": ["On the potential the singlet saddle's descent towards the products stops in a strained form, about 21 kJ/mol over them. The way between the two wasn't sought, so the barrier may be higher.", "Its highest saddle lies below the free reactants in electronic energy, where transition-state theory overstates the rate.", "The product's values are for its lowest isomer, whose new ligands are 146° apart. The path may end in a higher isomer that has them side by side, and no way between the two was sought."]}, "run_times": ["search over shapes, conformers and spins, with the learned potential OrbMol-v2, 3 runs (2 to 13 atoms): 14 to 74 s each on 4 vCPUs (AMD EPYC).", "ωB97X-D3(BJ) relaxations and vibrations, and single points in four functionals, in PySCF (11 atoms): 1,636 s on 8 vCPUs (AMD EPYC).", "ωB97X-D3(BJ) relaxations and vibrations, and single points in four functionals, in PySCF (2 atoms): 10 s on 4 vCPUs (AMD EPYC).", "ωB97X-D3(BJ) relaxations and vibrations, and single points in four functionals, in PySCF (13 atoms): 2,696 s on 16 vCPUs (AMD EPYC).", "search for a reaction's path, with the learned potential OrbMol-v2, 2 runs (13 atoms): 271 to 486 s each on 16 vCPUs (AMD EPYC).", "ωB97X-D3(BJ) single points along a path, in PySCF (13 atoms): 847 s on 16 vCPUs (AMD EPYC).", "ωB97X-D3(BJ) saddle search and vibrations, and single points in four functionals, in PySCF (13 atoms): 4,569 s on 16 vCPUs (AMD EPYC).", "ωB97X-D3(BJ) relaxation of a complex, its vibrations, and single points in four functionals, in PySCF, 2 runs (13 atoms): 2,128 to 2,439 s each on 16 vCPUs (AMD EPYC).", "ωB97X-V relaxation of a complex, its vibrations, and single points in four functionals, in PySCF (13 atoms): 2,697 s on 32 vCPUs (Intel Xeon).", "CCSD(T) in a triple-zeta basis, and MP2 in that and a quadruple-zeta one, in PySCF, 3 runs (11 to 13 atoms): 2,305 to 12,611 s each on 32 vCPUs (AMD EPYC).", "CCSD(T) in a triple-zeta basis, and MP2 in that and a quadruple-zeta one, in PySCF (2 atoms): 6 s on 4 vCPUs (AMD EPYC)."]}